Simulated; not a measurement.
{"formula": "Bi7Ir3O18", "space_group": "Cm", "property": "magnetic ground state among collinear orders", "method": {"name": "r²SCAN", "program": "dft", "known_error": "On oxides and halides that come out as metals without a U in our tests, it told rightly whether a magnet has a net moment or is an antiferromagnet in 25 of 44, and gave moments to 32 of 38 that have no magnetic order. Its competing phases and elements may have used one too. Put on one zero, their energies agreed within 0.13 meV per atom in nine of ten, but about one magnetic run in fifty ended in another state."}, "notes": ["The moments are spins alone, and a site's is that within a sphere whose radius is about 0.4 of its atom's shortest bond. That holds only a third to three quarters of a 4d or 5d ion's spin.", "A label such as Ir1 counts that element's sites, in the structure's order.", "The values with spin–orbit coupling rest on a further run, with no atom moved and the spins started along c. All the others leave it out.", "Without a U, r²SCAN can turn an insulating oxide or halide with moments into a metal.", "The magnetic orders were compared without spin–orbit coupling, which is strong on Ir, and can change which is lowest.", "r²SCAN can give a metal moments that are too large, or that the real one lacks, and can choose the wrong order."], "caution": "Some of these results are doubtful; see the notes after them.", "structure": {"cell": {"a": 31.834, "b": 7.519, "c": 6.56, "beta": 95.74}, "sites": [["Bi", "2a", 0, 0, 0], ["Bi", "2a", 0.0871, 0, 0.6315], ["Bi", "2a", 0.1929, 0, 0.3711], ["Bi", "2a", 0.2862, 0, 0.036], ["Bi", "2a", 0.3871, 0, 0.3214], ["Bi", "2a", 0.4813, 0, 0.9791], ["Bi", "2a", 0.5877, 0, 0.7146], ["Bi", "2a", 0.6737, 0, 0.3513], ["Bi", "2a", 0.7837, 0, 0.139], ["Bi", "2a", 0.8895, 0, 0.2157], ["Bi", "4b", 0.1927, 0.2495, 0.8533], ["Bi", "4b", 0.4799, 0.2493, 0.5028], ["Ir", "4b", 0.0878, 0.2494, 0.1696], ["Ir", "4b", 0.2801, 0.2506, 0.5858], ["Ir", "4b", 0.3933, 0.251, 0.7713], ["O", "2a", 0.0179, 0, 0.6676], ["O", "2a", 0.0714, 0, 0.2163], ["O", "2a", 0.1632, 0, 0.6665], ["O", "2a", 0.2202, 0, 0.0344], ["O", "2a", 0.2654, 0, 0.6583], ["O", "2a", 0.4077, 0, 0.6986], ["O", "2a", 0.4531, 0, 0.3219], ["O", "2a", 0.5085, 0, 0.6817], ["O", "2a", 0.6051, 0, 0.1195], ["O", "2a", 0.6561, 0, 0.6962], ["O", "2a", 0.717, 0, 0.106], ["O", "2a", 0.7873, 0, 0.4987], ["O", "2a", 0.8853, 0, 0.8561], ["O", "2a", 0.9559, 0, 0.2466], ["O", "4b", 0.0269, 0.2867, 0.1036], ["O", "4b", 0.0821, 0.2836, 0.4584], ["O", "4b", 0.0949, 0.2163, 0.8802], ["O", "4b", 0.1492, 0.2132, 0.2311], ["O", "4b", 0.2191, 0.2817, 0.5333], ["O", "4b", 0.2661, 0.2836, 0.8766], ["O", "4b", 0.2843, 0.2138, 0.2918], ["O", "4b", 0.3366, 0.2184, 0.6764], ["O", "4b", 0.3892, 0.2144, 0.064], ["O", "4b", 0.4075, 0.2836, 0.4803], ["O", "4b", 0.4546, 0.282, 0.8222]], "relaxed_in": "r²SCAN", "starting_structure": "a guess, made by putting other elements into another crystal's structure, and relaxing or resizing it with learned potentials"}, "values": {"magnetic_order": "antiferromagnetic", "kind_of_order_is_decided_in_this_method": true, "net_moment_μB_per_formula_unit": 0.0, "site_moments_μB": {"Ir1": [0.56, -0.56], "Ir3": [0.17, -0.17], "Ir2": [0.38, -0.38], "O9": [0.03, -0.03], "O6": [0.03, -0.03], "O5": [0.04, -0.04], "O2": [0.07, -0.07], "O13": [0.08, -0.08], "O12": [0.07, -0.07], "O18": [0.08, -0.08], "O17": [0.1, -0.1], "O16": [0.11, -0.11], "O15": [0.1, -0.1], "O23": [0.07, -0.07], "O22": [0.16, -0.16], "O21": [0.07, -0.07], "O19": [0.04, -0.04]}, "with_spin_orbit": {"sizes_of_spin_moments_μB": {"Ir": {"from": 0.18, "to": 0.48}, "O": {"from": 0.0, "to": 0.14}}}, "without_it_on_the_same_k_points": {"sizes_of_spin_moments_μB": {"Ir": {"from": 0.18, "to": 0.55}, "O": {"from": 0.0, "to": 0.16}}}, "list_of_orders": [{"order": "the ground state's order (spins opposed in all of the Ir2–Ir3 pairs at 3.69 Å, none of the Ir3–Ir3 pairs at 3.74 Å, none of the Ir1–Ir1 pairs at 3.75 Å, all of the Ir1–Ir2 pairs at 6.45 Å and none of the Ir1–Ir1 pairs at 6.56 Å)", "energy_meV_per_magnetic_atom": -5.9}, {"order": "parallel spins (0.3 to 0.6 μB on only 2/3 of the Ir)", "energy_meV_per_magnetic_atom": 0}, {"order": "spins opposed in none of the Ir1–Ir1 pairs at 3.75 Å, all of the Ir1–Ir2 pairs at 6.45 Å and all of the Ir1–Ir1 pairs at 6.56 Å (0.2 to 0.6 μB on only 2/3 of the Ir)", "energy_meV_per_magnetic_atom": 2.1}, {"order": "spins opposed in all of the Ir2–Ir3 pairs at 3.69 Å, all of the Ir3–Ir3 pairs at 3.74 Å, all of the Ir1–Ir1 pairs at 3.75 Å, none of the Ir1–Ir2 pairs at 6.45 Å and all of the Ir1–Ir1 pairs at 6.56 Å", "energy_meV_per_magnetic_atom": 8.0}]}, "ground_state": {"method": "r²SCAN", "program": "dft", "energy_above_hull_meV_per_atom": 15}, "notes_on_the_results": {"notes": ["By their coarse meshes of k-points, the list's energies can be several meV off.", "Spins are parallel out to 3.77 Å, and opposed in all of the Ir1–Ir2 pairs at 6.45 Å and in none of the Ir1–Ir1 pairs at 6.56 Å. That leaves out the Ir atoms with smaller moments. The spins form (100) layers 6.1 to 9.7 Å apart, two up and two down. The pairs that O bridges at over 140° are Ir–O–Ir at 3.69 Å (165°), all opposed; and Ir–O–Ir at 3.75 Å (142 to 143°) and 3.77 Å (141°), all parallel.", "This is the lowest state found from 60 collinear starts. The list's distances and energies, per magnetic atom, are from rougher runs with fewer k-points, on one structure close to the final one. With the two compared states relaxed and with the full k-points, this state lies 4.9 meV per magnetic atom below parallel spins. The list leaves out further states, from +5.0 up. The atoms that count as magnetic here are 2/3 of the Ir.", "Spin–orbit coupling takes the ground state's density of states at the Fermi level from 0.16 to 0.22 per eV per atom."]}}